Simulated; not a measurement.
{"reaction": "Ti(CH3)Cl3 + SiH2I2 → TiCl3I + SiH2ICH3", "what": "Exchange of ligands in the gas: CH3 on Ti changes places with I on the Si of SiH2I2.", "about": "One reaction of two uncharged molecules in the gas. The first is a precursor for atomic layer or chemical vapour deposition, a fragment of one or the product of its earlier exchanges, and the other a co-reactant, etchant, by-product or radical that it may meet. Such reactions run where doses overlap, and are only analogues of those on a surface. The reaction was listed by rule, so the same pair may react faster in another way, and its molecules may never have been made. Each is taken as a monomer, though some, such as BH3 and many of Al's, dimerise. Formulas show which atoms are joined, and no multiple bonds.", "method": {"program": "PySCF 2.15.1, in Gaussian basis sets with density fitting. Elements beyond Kr have scalar-relativistic core potentials, and lighter ones no relativity.", "search": "The learned potential OrbMol-v2 searched each molecule's shapes, conformers and spins. It sought the path from random guesses with the bonds half made, and by drawing the free molecules together, and followed each saddle down on both sides. Isomers of one complex are taken to interconvert freely.", "structures": "The lowest few forms of each molecule and the lowest path's saddles were relaxed in ωB97X-D3(BJ), in def2-TZVP with def2-SVP on C and H. So were that path's intermediates, and the reactants' complex and the deepest one where the potential binds them by over 34 kJ/mol, in one whole spin. That functional also gave the harmonic vibrations (by finite differences), the dipoles, the Mayer bond orders and the Hirshfeld charges, whose free atoms are spherical, spin-restricted Hartree–Fock ones.", "energies": "Single points on those structures in def2-TZVPD, with no counterpoise correction. ωB97M-V is the main method, and each molecule has the spin that is lowest in it. Open shells are unrestricted, and so is a singlet saddle, pair's complex or molecule with a partly filled d shell, where ωB97X-D3(BJ) finds that lower. Those states were tested for stability only in that functional, from which the others start. The d⁰ molecules of Cr, Ru and Os were tested too, unless a doubt says otherwise, but are taken as open shells only where all four functionals prefer that by 8 kJ/mol or more, since exact exchange favours it. Other singlet molecules are restricted and untested. r²SCAN has no exact exchange, and usually puts barriers too low. Spin–orbit coupling is left out, but for the levels of free O, OH and halogen atoms, which are from separate first-order PBE0 runs in our DFT code.", "CCSD(T)": "On restricted Hartree–Fock orbitals with a frozen core, in def2-TZVPP, plus MP2's change on going to def2-QZVPP. It isn't extrapolated to a complete basis. Transition metals' outer s and p shells, and the d shells of Ga to Br and In to I, are correlated in these valence bases with no counterpoise correction, which overbinds their saddles and complexes (by up to 26 kJ/mol, or 39%, in a few tests in MP2).", "thermal_terms": "Ideal gases at 1 bar, of rigid rotors with unscaled harmonic vibrations, each in one conformer. The entropy of modes under about 100 cm⁻¹ is damped by Grimme's formula. All the methods share these terms.", "rates": "Transition-state theory from the free reactants over each saddle, with Eckart's tunnelling. That is in series with their meeting, as hard spheres 5 Å across, and with the products' parting, by detailed balance with such a meeting (or for a single product, with its falling apart at kT/h). They're forward rates, in the limit of high pressure, with any complex in a steady state. An error of 10 kJ/mol changes one eightfold at 300 °C. The shared entropies' error can be tenfold too, and isn't in the spread."}, "known_errors": ["Against measurements on small molecules, ωB97M-V missed three of our five marks. Its reaction enthalpies are off by 7 kJ/mol on average (8%) in 27 cases with no transition metal, which passed, and by 20 (24%) in 14 with one, which missed. Its 16 rates of abstraction are off threefold on average, which passed. Its 12 other rates are off twentyfold, and their changes between like cases by 106%, which missed. The worst are its only two of transition metals: Ti(NMe2)4 with NH3 is ten million times too slow, for no known reason, and Fe(CO)4 with H2, which changes spin, 20,000 times too fast. Its 20 activation energies are off by 7 kJ/mol (42%), which missed. In that order CCSD(T), which lacks that Ti case, is off by 6%, 16%, elevenfold, eightfold and 21%. Four more cases have no calculated rate. Nearly all the rates are of silanes and germanes, and none is of Mo, W, Ru, Rh or Ir, nor of an exchange between centres, a silylation, an addition to an oxo or a transfer of O.", "In 47 random cases with a rate, most of them small, a separate search from other random starts gave one over ten times higher in 1 (2%), by 300,000 times, and over ten times lower in 2.", "DFT refines only the potential's lowest saddle for a stage, unless that fails. "], "molecules": {"Ti(CH3)Cl3": {"spin": "singlet", "reacting_bonds": ["Ti–C 2.01 Å, order 1.20"], "dipole_D": 1.74, "symmetry_number": 3}, "SiH2I2": {"spin": "singlet", "reacting_bonds": ["Si–I 2.41 Å, order 1.18"], "charges_e": ["Si +0.24"], "dipole_D": 0.84, "symmetry_number": 2}, "TiCl3I": {"spin": "singlet", "reacting_bonds": ["Ti–I 2.50 Å, order 1.30"], "dipole_D": 0.55, "symmetry_number": 3}, "SiH2ICH3": {"spin": "singlet", "reacting_bonds": ["Si–C 1.86 Å, order 1.13"], "charges_e": ["Si +0.30"], "dipole_D": 1.96, "symmetry_number": 1}}, "reaction_enthalpy_at_298_K_kJ_mol": {"ωB97M-V": -64.8, "PW6B95-D3(BJ)": -76.0, "PBE0-D3(BJ)": -75.0, "r²SCAN-D4": -83.3, "CCSD(T)": -80.8, "range": "18.5 kJ/mol, 24% of their mean size", "signs": "agree"}, "of_which_zero_point_kJ_mol": 4.9, "reaction_entropy_at_298_K_J_mol_K": -1.3, "ωB97M-V_reaction_free_energy_at_1_bar_kJ_mol": {"100 °C": -64.2, "200 °C": -63.7, "300 °C": -63.2, "400 °C": -62.5}, "paths": [{"whole_spin": "singlet", "tries": 192, "path": "The lowest found. A lower one may exist.", "stages": [{"saddle_between": "the reactants' complex and the products' complex, by descents in DFT", "imaginary_mode_cm-1": "132i", "enthalpy_over_the_free_reactants_at_298_K_kJ_mol": {"ωB97M-V": 118.4, "PW6B95-D3(BJ)": 82.5, "PBE0-D3(BJ)": 88.3, "r²SCAN-D4": 97.6, "CCSD(T)": 98.8, "range": "35.9 kJ/mol, 37% of their mean size", "signs": "agree"}, "of_which_zero_point_kJ_mol": 10.5, "entropy_at_298_K_J_mol_K": -204.5, "parting": ["Ti–C 2.35 Å, order 0.48", "Si–I 2.56 Å, order 0.80"], "forming": ["Ti–I 2.80 Å, order 0.63", "Si–C 2.07 Å, order 0.70"], "other_bonds_between_the_two": ["Ti–Si 2.65 Å, order 0.39", "Ti–H 1.98 Å, order 0.26"], "charge_on_the_first_reactants_atoms_e": -0.08, "structure_Å": "Ti 0.00 0.00 0.00; C -0.30 -1.15 -2.02; H -1.35 -1.29 -2.28; H -0.02 -1.86 -1.22; H 0.33 -1.50 -2.86; Cl 0.44 1.80 1.15; Cl -2.17 -0.17 0.23; Cl 0.79 -1.60 1.27; I 2.40 0.27 -1.43; Si 0.14 0.82 -2.52; H -0.52 1.42 -1.29; H -0.71 0.57 -3.70; I 0.97 3.01 -3.37"}]}], "rates": {"°C": [100, 200, 300, 400], "log10_rate_constant_cm3_per_molecule_and_s": {"ωB97M-V": [-33.7, -30.1, -27.7, -26.0], "PW6B95-D3(BJ)": [-28.7, -26.1, -24.5, -23.3], "PBE0-D3(BJ)": [-29.5, -26.8, -25.0, -23.7], "r²SCAN-D4": [-30.8, -27.8, -25.8, -24.4], "CCSD(T)": [-31.0, -27.9, -25.9, -24.5], "range": [5.0, 4.0, 3.2, 2.7]}, "ωB97M-V_log10_chance_per_collision": [-24.1, -20.5, -18.2, -16.5], "ωB97M-V_limited_at_300_°C_by": "a saddle", "ωB97M-V_tunnelling_factor_at_the_highest_saddle": [1.0, 1.0, 1.0, 1.0]}, "run_times": ["search over shapes, conformers and spins, with the learned potential OrbMol-v2, 4 runs (5 to 8 atoms): 13 to 20 s each on 4 vCPUs (AMD EPYC, Intel Xeon).", "ωB97X-D3(BJ) relaxations and vibrations, and single points in four functionals, in PySCF, 2 runs (5 to 8 atoms): 190 to 237 s each on 8 vCPUs (AMD EPYC).", "ωB97X-D3(BJ) relaxations and vibrations, and single points in four functionals, in PySCF, 2 runs (5 to 8 atoms): 118 to 146 s each on 4 vCPUs (AMD EPYC).", "search for a reaction's path, with the learned potential OrbMol-v2, 2 runs (13 atoms): 230 to 417 s each on 16 vCPUs (AMD EPYC).", "ωB97X-D3(BJ) saddle search and vibrations, and single points in four functionals, in PySCF (13 atoms): 3,278 s on 16 vCPUs (AMD EPYC).", "CCSD(T) in a triple-zeta basis, and MP2 in that and a quadruple-zeta one, in PySCF (13 atoms): 5,099 s on 32 vCPUs (AMD EPYC).", "CCSD(T) in a triple-zeta basis, and MP2 in that and a quadruple-zeta one, in PySCF, 4 runs (5 to 8 atoms): 122 to 821 s each on 8 vCPUs (AMD EPYC)."]}